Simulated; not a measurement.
{"series": "Local modes of v_Te–H_i(+1) across hosts", "what_changes": "the host", "about": "These values are gathered from the members' own records, and the series may have further members that aren't given here. A pair of members is compared in the methods that have both. The methods disagree on it if two put it in opposite orders, each by more than any stated margin, and it's otherwise too close to tell if one is within that margin. Signs are counted likewise. A percentage is null where the mean size is within the margin. Agreement between methods doesn't show that they're right.", "quantities": [{"quantity": "the harmonic wavenumber of the highest local vibrational mode of the defect's light atoms and their neighbours, in cm⁻¹", "methods_and_checks": ["Plane-wave PAW DFT in VASP, by finite displacements, in cells of 64 to 224 sites. Each method relaxes the defect itself, on one fixed lattice. A mode counts as local only outside the host's phonon bands, so a defect with none may still vibrate faster than one whose mode lies in a gap between them. Another method's value is for the mode that is highest in r²SCAN, though it may not be that method's own highest. It's r²SCAN's value times their ratio, which may be from a smaller cell or fewer k-points. A small v is a vacancy. For modes of H, r²SCAN passed a check against 43 measured lines, mostly stretches, in Si, Ge, III–V and II–VI compounds and oxides. Taking the anharmonic fundamental where one is given, it was 3.3% off on average and 12% at worst, and its changes between defects in one host were 15% off, with the right sign in all 61 that were over 3%. Ten of those stretches have only a harmonic value, which was 5% too high on average. With the same anharmonic shifts, HSE06 was about 4% off (mostly too high), PBEsol 6% (mostly too low) and RPBE 3%."], "members": [{"member": "zinc-blende CdTe", "note": "In r²SCAN it lies 597% above the host's phonon bands. The light atom with the largest share is H (100%), which is nearest to Cd at 1.94 Å and Cd at 1.94 Å.", "r²SCAN": 1104.0, "HSE06": 1112.0, "PBEsol": 1086.0, "RPBE": 1100.0}, {"member": "zinc-blende ZnTe", "note": "In r²SCAN it lies 435% above the host's phonon bands. The light atom with the largest share is H (100%), which is nearest to Zn at 1.79 Å and Zn at 1.79 Å.", "r²SCAN": 1088.0, "HSE06": 1106.0, "PBEsol": 1085.0, "RPBE": 1115.0}], "agreement": {"margin": 10.0, "all methods": {"on_each_member's_sign": {"agree": 2, "disagree": 0}, "on_each_pair's_order": {"agree": 0, "disagree": 1}}, "HSE06 against r²SCAN": {"on_each_member's_sign": {"agree": 2, "disagree": 0}, "on_each_pair's_order": {"agree": 0, "disagree": 0, "too_close_to_tell": 1}, "mean_difference": 13.0, "mean_absolute_difference_as_percent_of_the_mean_size": 1.2, "mean_absolute_difference_in_changes_between_members_as_percent_of_their_mean_size": 62.5}, "PBEsol against r²SCAN": {"on_each_member's_sign": {"agree": 2, "disagree": 0}, "on_each_pair's_order": {"agree": 0, "disagree": 0, "too_close_to_tell": 1}, "mean_difference": -10.5, "mean_absolute_difference_as_percent_of_the_mean_size": 1.0, "mean_absolute_difference_in_changes_between_members_as_percent_of_their_mean_size": 93.8}, "RPBE against r²SCAN": {"on_each_member's_sign": {"agree": 2, "disagree": 0}, "on_each_pair's_order": {"agree": 0, "disagree": 1}, "mean_difference": 11.5, "mean_absolute_difference_as_percent_of_the_mean_size": 1.4, "mean_absolute_difference_in_changes_between_members_as_percent_of_their_mean_size": 193.8}}}]}